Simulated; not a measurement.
{"formula": "Zr5AuBi3", "space_group": "P6_3/mcm", "property": "Bader charges", "method": {"name": "r²SCAN, with Bader's analysis of the density", "program": "our DFT code", "known_error": "In our tests on over 100 crystals, our DFT code's and VASP's mean charges of an element differed by 0.01 e in the median, and by about 0.3 e at most, in perchlorates, where our DFT code's match a calculation with all the electrons."}, "notes": ["Sites are numbered by element in the order of the structure's list, and are given only where an element's atoms differ by 0.05 e or more.", "A Bader charge is not an oxidation state: in a salt it's usually smaller, and in an alloy it also counts how the atoms share the space.", "Our own script averages the atoms' charges, and gives any maximum of the density on a bond between two like atoms of a non-metal or metalloid to those atoms.", "Electrons between the atoms, as in an electride, count as an atom's unless the density has a maximum there.", "The values leave out spin–orbit coupling."], "structure": {"cell": {"a": 8.881, "c": 5.965}, "sites": [["Zr", "4d", "1/3", "2/3", 0], ["Zr", "6g", 0.2722, 0, 0.25], ["Au", "2b", 0, 0, 0], ["Bi", "6g", 0.6164, 0, 0.25]], "relaxed_in": "r²SCAN", "starting_structure": "a guess, made by putting other elements into another crystal's structure, and relaxing or resizing it with learned potentials"}, "values": {"mean_charges_e": {"Zr": 1.14, "Au": -1.47, "Bi": -1.41}, "charges_of_unlike_sites_e": {"Zr1": 0.84, "Zr2": 1.34}, "mean_basin_volumes_Å3": {"Zr": 17.2, "Au": 24.6, "Bi": 31.1}}, "ground_state": {"method": "r²SCAN", "program": "our DFT code", "energy_above_hull_meV_per_atom": 0, "magnetic_order": "none"}, "run_times": {"this_property": ["Our DFT code, r²SCAN single point with Bader charges (18 atoms, 324 k-points): 16 s on 16 vCPUs (AMD EPYC)."]}}